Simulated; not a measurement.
{"property": "local vibrational modes of a defect", "host": "monoclinic HfO₂", "formula": "HfO2", "defect": "Ba on a site of Hf paired with N on a site of O", "symbol": "Ba_Hf–N_O", "charge": "+2", "space_group_of_the_host": "P2_1/c", "series": ["Local modes of N on a site of O paired with another defect, in monoclinic HfO₂", "Local modes of Ba_Hf–N_O in monoclinic HfO₂, by charge", "Local modes of Ba_Hf–N_O(+2) across hosts"], "method": "Every value is calculated by DFT, and not measured, in the plane-wave PAW program VASP 6.6.1, and is in the meta-GGA r²SCAN unless it's under another method's name. The cell has 96 sites, on the lattice of r²SCAN in our DFT code, with one mean-value k-point, a cutoff of 500 eV and the PAW files Ba_sv_GW, Hf_sv_GW, N_GW_new and O_GW_new. Its charge has a uniform background, and its forces no correction for that. Each run began with a rough one in PBEsol, from neutral atoms, whose mismatch in charge can set off a BRMIX warning there. The form and spin that it starts from were the lowest at this charge in HSE06, in a search of many sites, shapes and spins in our DFT code, on an earlier build, in which this charge is stable for some Fermi levels. That leaves out states whose carrier spreads into the host's bands. Such a search misses a lower form in about 4% of cases. r²SCAN relaxed that start, and moved the light atom (N#1) by ±0.02 Å along three axes. The other force constants began as the perfect supercell's in r²SCAN, with guessed springs for new bonds. Those that a local mode needs were then calculated, by further moves along it, until at least 95% of it lay along calculated moves. That analysis is by our own code. To compare methods, the screened hybrid HSE06 and the GGAs PBEsol and RPBE were each set to relax the defect in that cell, and to move it there along the highest of those modes, up to three (only the highest of a degenerate set), allowing for a small change in their shape. All keep that one lattice. Each method's own would change its values. There is no dispersion term, spin–orbit coupling, temperature or zero-point expansion of the lattice.", "lab_check": "For modes of heavier atoms, r²SCAN passed a check against 45 measured lines in semiconductors, with none in an oxide. It found no mode for one. Its harmonic values of the rest were 2.0% off on average and 9% at worst, and its changes between defects in one host were 8% off, with the right sign in 269 of the 270 that were over 3%. HSE06 was about 2% off, and PBEsol and RPBE 3 to 4% too low. Over both H and heavier atoms, 45 isotope shifts were 4.6% off. Most of the measured lines were read in abstracts, reviews and tables, and no mode in a gap of the host's bands was among them.", "known_error": "In 95 defects in oxides, nitrides and other crystals with wide gaps, a cell of about twice this size changed local modes by 0.5% on average and 2.6% at most, but for one that relaxed otherwise. A 2×2×2 k-mesh changed those of about 120 defects by 0.2% on average and 3% at most. Harder PAW files at 950 eV changed 115 defects' modes by 0.5% on average and 7% at most. Moving every atom changed three defects' by at most 0.2%. A mode near a band's edge can count as local in one cell and not in another, and one can be missed if it's weakly localised, above all in a gap, or if it lies mostly on a displaced neighbour. Under 1,000 cm⁻¹ HSE06's values, which come from its forces, are now and then rough. ", "definitions": "A local mode here lies outside the perfect crystal's phonon bands (over 1% above their top, or in a gap and 2.5% clear of them), and has at least 30% of its kinetic energy on the light atoms and their neighbours. The defect's other atoms may have modes of their own, which are given apart, and only where they were calculated and lie over 2% above the bands. The point group is that of the atoms within about 3 Å of the defect, to 0.05 Å. Modes that it makes degenerate are given as one, at their mean, since the cell's shape and its k-points can split them, and can lower the point group too. Wavenumbers are harmonic unless they're called anharmonic, and are for each element's commonest isotope. Whether a mode shows in infrared absorption or Raman scattering isn't calculated. A light atom's force constants and own wavenumbers are with every other atom held, along its three principal axes, and aren't lines of a spectrum. Its quartiles are those of the wavenumbers among which its kinetic energy along that axis is shared once all atoms move. Inside the host's bands these are rough, since they rest mostly on the perfect crystal's force constants, and are no sharp lines. A small v is a vacancy.", "structure_in_r²SCAN": {"shape": "One Ba lies 0.91 Å from a 7-fold site of Hf, with 9 O at 2.31 to 3.19 Å and 1 N at 2.87 Å. One N lies between the sites, with 2 O at 1.34 to 1.39 Å, 2 Hf at 2.25 to 2.65 Å and 1 Ba at 2.87 Å. A 3-fold site of O is empty, 1.29 Å from the Ba and 3.20 Å from the N. Those two atoms are 2.87 Å apart.", "point_group": "C1", "atoms_Å": {"N#1": "0.000 0.000 0.000", "O#2": "0.286 -0.265 -1.280", "O#3": "0.110 -1.084 0.859", "Hf#4": "-1.426 0.316 1.711", "Hf#5": "2.156 0.750 -1.340", "Ba#6": "-0.334 -2.621 -1.127"}, "largest_force_left_eV/Å": 0.008}, "electrons_in_r²SCAN": {"net_spin_μB": 1, "moments_in_the_atoms'_spheres_μB": {"N#1": 0.5, "O#2": 0.12, "O#3": 0.1}, "least_gap_within_one_spin_at_the_k_point_eV": 2.6, "energies_of_other_net_spins_above_it_unrelaxed_eV": {"3 μB": 4.72}}, "top_of_the_host's_phonon_bands_in_r²SCAN": "820 cm⁻¹, from the force constants of a perfect cell of 144 sites. Those lack the long-range field of the longest longitudinal optical waves, which may lie higher, or in a gap. Without that field a gap among the optical bands can also close, and a mode in it then isn't listed.", "local_modes": [{"r²SCAN_wavenumber_cm⁻¹": 1122, "degeneracy": 1, "lies": "37% above the host's phonon bands", "motion": "It mainly stretches O#2–N#1.", "shares_of_its_kinetic_energy": {"N#1": 0.61, "O#2": 0.29, "O#3": 0.09}, "moves_for_a_longest_of_1": {"N#1": "-0.36 0.64 0.68", "O#2": "0.16 -0.24 -0.58", "O#3": "0.11 -0.33 0.09"}, "changes_of_bonds_with_those_moves": {"N#1–O#2": 1.49, "N#1–O#3": 0.43, "N#1–Hf#4": -0.85, "N#1–Hf#5": 0.46, "N#1–Ba#6": 0.81}, "isotopes_in_r²SCAN": [{"change": "¹⁵N in place of ¹⁴N at N#1", "wavenumber_cm⁻¹": 1099, "shift_cm⁻¹": -22.8}, {"change": "¹⁸O in place of ¹⁶O at O#2", "wavenumber_cm⁻¹": 1104, "shift_cm⁻¹": -18.2}], "by_method_cm⁻¹": {"r²SCAN": 1122, "HSE06": 1197, "PBEsol": 1096, "RPBE": 1085}, "methods'_range_as_%_of_their_mean": 9.9}, {"r²SCAN_wavenumber_cm⁻¹": 872, "degeneracy": 1, "lies": "6% above the host's phonon bands", "motion": "N#1 moves to and fro between O#2 and O#3, lengthening one distance as it shortens the other: an asymmetric stretch.", "shares_of_its_kinetic_energy": {"N#1": 0.5, "O#3": 0.29, "O#2": 0.08}, "moves_for_a_longest_of_1": {"N#1": "-0.04 0.67 -0.74", "O#2": "-0.02 -0.09 0.37", "O#3": "0.27 -0.62 0.24"}, "changes_of_bonds_with_those_moves": {"N#1–O#2": -0.9, "N#1–O#3": 1.64, "N#1–Hf#4": 0.45, "N#1–Hf#5": -0.54, "N#1–Ba#6": 0.32}, "isotopes_in_r²SCAN": [{"change": "¹⁵N in place of ¹⁴N at N#1", "wavenumber_cm⁻¹": 857, "shift_cm⁻¹": -14.4}, {"change": "¹⁸O in place of ¹⁶O at O#3", "wavenumber_cm⁻¹": 858, "shift_cm⁻¹": -14.2}], "by_method_cm⁻¹": {"r²SCAN": 872, "HSE06": 1001, "PBEsol": 876, "RPBE": 834}, "methods'_range_as_%_of_their_mean": 18.6}], "light_atoms_in_r²SCAN": [{"atom": "N#1", "neighbours_Å": {"O#2": 1.337, "O#3": 1.388, "Hf#4": 2.249, "Hf#5": 2.647, "Ba#6": 2.873}, "principal_axes": [{"axis": "-0.38 0.63 0.68", "force_constant_eV/Å²": 43.6, "own_wavenumber_cm⁻¹": 920, "quartiles_cm⁻¹": [440, 1120, 1120]}, {"axis": "-0.04 0.72 -0.69", "force_constant_eV/Å²": 24.4, "own_wavenumber_cm⁻¹": 688, "quartiles_cm⁻¹": [350, 790, 870]}, {"axis": "0.93 0.29 0.24", "force_constant_eV/Å²": 5.65, "own_wavenumber_cm⁻¹": 331, "quartiles_cm⁻¹": [240, 330, 390]}]}], "bonds_by_method_Å": {"mean from N#1 to O#2 and O#3": {"r²SCAN": 1.363, "HSE06": 1.34, "PBEsol": 1.361, "RPBE": 1.375}}, "host_crystal": {"primitive_cell_Å": ["5.1136 0.0000 -0.0068", "0.0000 5.1816 0.0000", "-0.8647 0.0000 5.2237"], "supercell_matrices": {"96 sites": [[0, 0, -2], [2, 0, 1], [-1, -2, 0]]}}, "run_times": ["r²SCAN relaxation, force constants and local modes, in VASP, in the small cell (96 atoms): 3,246 s on 32 vCPUs (AMD EPYC).", "HSE06 relaxation and displacements, in VASP, in the small cell (96 atoms): 18,616 s on 32 vCPUs (AMD EPYC).", "PBEsol relaxation and displacements, in VASP, in the small cell (96 atoms): 1,788 s on 32 vCPUs (Intel Xeon).", "RPBE relaxation and displacements, in VASP, in the small cell (96 atoms): 3,056 s on 32 vCPUs (AMD EPYC).", "r²SCAN single point at another spin, in VASP, in the small cell (96 atoms): 280 s on 32 vCPUs (AMD EPYC)."]}